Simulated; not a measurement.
{"what": "One Ar atom of 25 eV hits bare W(110), after adding 14.2 F per nm², along the normal, as an ion from a plasma would", "aimed_at": "a point 0.1 Å from the highest W atom", "series": "Other records change one of the energy, the projectile, the angle, the aim and the surface.", "method": "Born–Oppenheimer dynamics on r²SCAN forces from plane-wave PAW DFT in VASP, at a cutoff of 400 eV, with the PAW files W_sv_GW, F_GW_new and Ar_GW, the Γ point, Gaussian smearing of 0.2 eV and no dipole correction. Our script moved the atoms by velocity Verlet, with a varying time step. The slab was relaxed in r²SCAN, to forces of 0.04 eV/Å, and starts at rest, with no thermal or zero-point motion. The Ar arrives as a neutral atom with 25 eV far from the surface, and stands for an ion that has been neutralised on its way in. The atoms at the slab's back are on weak springs, with friction and a mass of at least 16 daltons, so that they take up the shock as a deep solid would. Atoms over 5.4 Å to the side of the first contact have a weaker friction, which takes up what would have spread sideways, unless the projectile has touched them or they're off their sites. Spin-polarised states are tried as atoms come loose, but only for H and for those with two or more unpaired electrons when free, and not always for fast ones, which can be taken out from 1 Å beyond a bond's length. If a trial's state is lower, and the atom or group that gains the moment is loose, that gets the difference back as motion, having been pulled back by too high a state. Otherwise the difference is lost. Whatever comes clear of the slab is taken out of the cell, and its energy is corrected for the rest of its way by calculating it and the slab apart. The run ends 60 fs after the last atom had 1 eV or was on its way out, or at a limit of time or steps. It goes on for up to 510 fs after the hardest collision while a halogen, or a projectile heavier than He, is driven in and most of the energy is potential, since it may then rebound. If a bond has changed, an atom other than H is over 2 Å from its place, or the slab has gained or lost an atom, it's then relaxed with its back held, which is a sudden quench.", "surface": "The slab was cut from the bulk crystal, with 5 atomic layers. The lowest 2 are held at the bulk's places. The modified layer is the lowest of 24,953 structures that a search on learned potentials tried, of which r²SCAN+rVV10 in our DFT code relaxed and ranked the best. It needn't be the form that a plasma leaves. For this impact it was repeated sideways, to 2.17 times the area. The cell is W₁₃₀F₂₆, over 184 Å², and 10.6 Å thick. Here only 26 atoms count as its back, and the rest are free. Before the impact, as judged by distance, 26 of the cell's 26 F atoms are already bonded to the host.", "known_errors": "This is one trajectory, and no yield or mean. The first collision changes smoothly with the aim and the energy, but what leaves and what damage stays can change wholly with a shift of a few tenths of an Å, as a real surface's vibrations would bring. The surface is undamaged, where one under a plasma is soon disordered. The electrons stay in their ground state, so an ion's neutralisation energy and any heating of the electrons are left out. Along the part of its path that lies no more than 1 Å outside the slab, Lindhard and Scharff's formula puts the projectile's loss to them at 0.8 eV (3% of its energy), which is only a rough guide for so slow an atom. The usual cells' sizes and frictions were tested with the learned potential NEP89 and a ZBL repulsion, on 780 impacts of Ar at 25 to 75 eV on 13 surfaces, against cells of about 800 to 1,500 atoms, which for the amorphous ones were wider but no deeper. The projectile's fate was the same in 97%, and the energy that it kept differed by a mean 0.4% of the impact's. Where either cell lost an atom off its top, both lost as many in about 70%. The counts of broken bonds differed by 28% of their mean. This sort of impact hasn't been checked against measurements.", "depths": "Depths count down from the host's top, which is the highest atom of its own elements in the slab at rest, outside any loose molecule, and are negative above that. Bonds are judged by distance.", "first_atoms_near_the_line_of_flight_in_r²SCAN": [{"atom": "F", "depth_Å": -1.58, "off_the_line_by_Å": 1.27, "bonded_to": "2 W", "its_shortest_bond_Å": 2.06, "Bader_charge_e": -0.68}, {"atom": "F", "depth_Å": -1.58, "off_the_line_by_Å": 1.48, "bonded_to": "2 W", "its_shortest_bond_Å": 2.06, "Bader_charge_e": -0.68}, {"atom": "W", "depth_Å": 0.0, "off_the_line_by_Å": 0.1, "bonded_to": "10 W and 3 F", "its_shortest_bond_Å": 2.06, "Bader_charge_e": 0.69}, {"atom": "W", "depth_Å": 2.35, "off_the_line_by_Å": 1.4, "bonded_to": "14 W", "its_shortest_bond_Å": 2.65, "Bader_charge_e": 0.07}], "outcome_in_r²SCAN": "The Ar is reflected, and keeps 2.42 eV (9.7% of its energy). Knocked off the top: F and F. Once relaxed, atoms of the slab that have moved by over 1 Å: none. The furthest move is 0.53 Å. Bonds between its remaining atoms that are broken: 1 W–F. New ones: none.", "the_trajectory_in_r²SCAN": {"fs": 180, "steps": 84, "the_projectile's_greatest_depth_Å": -1.75, "its_closest_approaches_Å": {"F": 1.75, "W": 1.83}, "what_came_clear": [{"what": "F", "through": "the top", "clear_after_fs": 100, "from_depths_Å": [-1.6], "kinetic_energy_far_away_eV": 2.79, "degrees_from_the_normal": 21, "cost_of_the_rest_of_its_way_when_taken_out_eV": 0.07}, {"what": "Ar", "through": "the top", "clear_after_fs": 122, "kinetic_energy_far_away_eV": 2.42, "degrees_from_the_normal": 22, "turned_by_degrees": 158, "cost_of_the_rest_of_its_way_when_taken_out_eV": 0.0}, {"what": "F", "through": "the top", "clear_after_fs": 122, "from_depths_Å": [-1.6], "kinetic_energy_far_away_eV": 1.45, "degrees_from_the_normal": 23, "cost_of_the_rest_of_its_way_when_taken_out_eV": 0.35}], "greatest_kinetic_energy_of_one_of_the_slab's_atoms_eV": {"W": {"in_the_trajectory": 3.63, "from_a_head-on_collision_of_two_free_atoms": 14.66}, "F": {"in_the_trajectory": 5.07, "from_a_head-on_collision_of_two_free_atoms": 21.84}}, "where_the_energy_is_at_the_end_eV": {"the_motion_of_all_that_left": 6.65, "the_motion_of_all_that_stayed": 3.69, "potential_energy": 13.95, "taken_up_by_friction": 0.83, "lost_in_changes_of_electronic_state": 0.05, "lost_by_the_total's_error": -0.18}, "some_steps": {"columns": ["fs", "the projectile's depth, Å", "its kinetic energy, eV", "its nearest atom, Å", "the slab's kinetic energy, eV", "the potential energy, eV"], "rows": [[1.2, -4.55, 25.02, "F 3.23", 0.0, -0.02], [7.1, -3.9, 24.84, "F 2.65", 0.0, 0.15], [13.0, -3.26, 23.2, "F 2.12", 0.05, 1.7], [20.4, -2.55, 14.81, "F 1.75", 1.99, 8.17], [31.1, -1.88, 3.11, "W 1.91", 4.83, 17.1], [35.6, -1.76, 0.47, "W 1.83", 10.23, 14.26], [55.0, -2.16, 2.54, "F 2.50", 13.29, 9.16], [74.0, -2.77, 2.46, "F 2.78", 8.93, 13.48], [92.6, -3.37, 2.4, "F 3.03", 7.36, 14.96], [113.1, -4.02, 2.42, "F 3.31", 5.47, 14.0], [154.3, null, null, null, 3.22, 14.6]]}}, "the_hardest_collision": {"about": "The step with the greatest force on the projectile, before anything had left. Its potential energy counts from the slab at rest and the projectile far away, and is a single point in each method on r²SCAN's structures. ", "fs": 35.6, "depth_Å": -1.76, "nearest_atom": "W", "distance_Å": 1.83, "r²SCAN_force_eV_per_Å": 24.9, "the_projectile's_kinetic_energy_eV": 0.47, "potential_energy_eV": {"r²SCAN": 14.26, "r²SCAN+rVV10": 14.02, "PBEsol": 13.39, "RPBE": 15.3}, "the_methods'_spread": "1.91 eV, which is 8% of the impact's energy"}, "afterwards": {"about": "The slab was relaxed in r²SCAN to forces of 0.06 eV/Å, which can leave a few tenths of an eV of strain. The lasting energy is that of this slab, and of each atom or group that was taken out, relaxed and at rest, over the untouched slab's and the free projectile's. The other methods' are single points on r²SCAN's structures. One k-point couples the damage to its periodic images, so each method's value includes -0.15 eV, by which a shifted 2×2 mesh changes r²SCAN's on the same structures.", "lasting_energy_eV (negative is downhill)": {"r²SCAN": 9.81, "r²SCAN+rVV10": 10.05, "PBEsol": 10.22, "RPBE": 8.45}, "methods_on_its_sign": "they agree", "starting_places_with_no_like_atom_within_1_Å": "2 F"}, "starting_structure": {"about": "36 atoms at and beneath the first contact, relaxed in r²SCAN. All places are in Cartesian Å, with x and y from the aim, and z from the host's top. The line of flight crosses x = y = 0 at z = 0.00.", "cell": [[-2.86, 13.48, 0.0], [-11.915, -8.088, 0.0], [0.0, 0.0, 24.6]], "atoms": ["F 0.22 1.25 1.58", "F -0.24 -1.46 1.58", "F -0.72 -4.15 1.58", "F 0.71 3.94 1.58", "F -1.75 2.74 1.26", "F 2.56 -2.65 1.26", "F -2.69 -2.65 1.26", "F -2.20 0.04 1.25", "F 3.05 0.05 1.26", "F 3.51 2.74 1.26", "W -0.09 -0.03 0.00", "W 0.38 2.66 0.00", "W -0.57 -2.73 0.00", "W 5.15 -0.03 0.00", "W 2.13 -1.25 -0.23", "W 2.61 1.44 -0.23", "W -3.11 -1.25 -0.23", "W 1.66 -3.95 -0.23", "W -2.16 4.14 -0.23", "W -2.63 1.44 -0.23", "W 3.08 4.14 -0.23", "W -1.64 -0.64 -2.28", "W -1.16 2.06 -2.28", "W 3.61 -0.64 -2.28", "W -2.11 -3.33 -2.28", "W 4.08 2.06 -2.28", "W 3.13 -3.33 -2.28", "W -0.68 4.76 -2.28", "W 1.19 0.74 -2.35", "W 0.71 -1.95 -2.35", "W 1.67 3.44 -2.35", "W -4.05 0.74 -2.35", "W 0.24 -4.65 -2.35", "W 2.17 -1.29 -4.55", "W -0.23 0.08 -4.57", "W -0.70 -2.62 -4.57"]}, "run_times": ["r²SCAN relaxation in VASP (156 atoms): 6,929 s on 32 vCPUs (AMD EPYC).", "single points of a free atom or molecule in VASP, in several spin states (r²SCAN), 3 runs (1 to 2 atoms): 32 to 526 s each on 16 vCPUs (AMD EPYC).", "a leg of a r²SCAN trajectory in VASP, 5 runs (157 atoms): 11,943 to 19,831 s each on 32 vCPUs (AMD EPYC, Intel Xeon).", "r²SCAN relaxation in VASP, after an impact (154 atoms): 3,975 s on 32 vCPUs (AMD EPYC).", "single points in VASP (r²SCAN, r²SCAN+rVV10, PBEsol, RPBE), 3 runs (154 to 157 atoms): 2,141 to 3,456 s each on 32 vCPUs (AMD EPYC, Intel Xeon).", "single points of a free atom or molecule in VASP, in several spin states (r²SCAN, r²SCAN+rVV10, PBEsol, RPBE), 2 runs (1 atoms): 54 to 267 s each on 16 vCPUs (AMD EPYC).", "single point in VASP (r²SCAN), 2 runs (154 to 156 atoms): 3,327 to 4,793 s each on 32 vCPUs (AMD EPYC).", "r²SCAN single point in VASP, with Bader's charges by critic2 (156 atoms): 2,187 s on 32 vCPUs (Intel Xeon)."]}